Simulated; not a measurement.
{"series": "OH replaced by F, on a rearranged form of hydroxylated hexagonal La₂O₃(0001), with OH", "what_changes": "the coverage", "about": "These values are gathered from the members' own records, and the series may have further members that aren't given here. A pair of members is compared in the methods that have both. The methods disagree on it if two put it in opposite orders, each by more than any stated margin, and it's otherwise too close to tell if one is within that margin. Signs are counted likewise. A percentage is null where the mean size is within the margin. Agreement between methods doesn't show that they're right.", "quantities": [{"quantity": "the mean energy of OH(surface) + HF(g) → F(surface) + H₂O(g), in eV", "methods_and_checks": ["r²SCAN+rVV10, on the lowest structures that a search on learned potentials and DFT's relaxations found. A mean or a change counts from the starting surface. RPBE, rev-vdW-DF2 and HSE06 are single points on the r²SCAN+rVV10 structures and lattice, and of those only rev-vdW-DF2 has dispersion. The cell keeps the untreated lattice, so a modified layer can be strained. Energies have no zero-point, thermal or spin–orbit terms, and none is a barrier. These values haven't been checked against measurements. The starting surface is a rearranged form, which a search with nothing added found below the surface as it was first made."], "members": [{"member": "0.8 per nm², or 1/9 for each (1×1) cell of the unreconstructed face", "note": "The added atoms lie on the surface, and break none of its back bonds.", "r²SCAN+rVV10": -0.93, "RPBE": -0.98, "rev-vdW-DF2": -0.89, "HSE06": -0.96}, {"member": "2.5 per nm², or 1/3 for each (1×1) cell of the unreconstructed face", "note": "The added atoms lie on the surface, and break none of its back bonds. These changes count from a shifted, turned or mirrored copy of the starting surface, which is nearer to this structure.", "r²SCAN+rVV10": -0.92, "RPBE": -0.94, "rev-vdW-DF2": -0.87, "HSE06": -0.93}, {"member": "5.0 per nm², or 2/3 for each (1×1) cell of the unreconstructed face", "note": "The added atoms lie on the surface, and break none of its back bonds.", "r²SCAN+rVV10": -0.87, "RPBE": -0.9, "rev-vdW-DF2": -0.82, "HSE06": -0.88}, {"member": "7.5 per nm², or 1 for each (1×1) cell of the unreconstructed face", "note": "Back bonds broken in the cell, besides those of the atoms that were exchanged: 0. Added atoms that lie beneath a neighbour: 1. A structure with no broken back bond, and no added atom beneath a neighbour, is within 0.01 eV for each added atom, which is too near to rank.", "r²SCAN+rVV10": -0.82, "RPBE": -0.87, "rev-vdW-DF2": -0.78, "HSE06": -0.84}, {"member": "10.0 per nm², or 4/3 for each (1×1) cell of the unreconstructed face", "note": "Back bonds broken in the cell, besides those of the atoms that were exchanged: 0. Added atoms that lie beneath a neighbour: 1. New bonds among the surface's own atoms: 1 La–O. These changes count from a shifted, turned or mirrored copy of the starting surface, which is nearer to this structure.", "r²SCAN+rVV10": -0.79, "RPBE": -0.84, "rev-vdW-DF2": -0.75, "HSE06": -0.81}], "agreement": {"margin": 0.03, "all methods": {"on_each_member's_sign": {"agree": 5, "disagree": 0}, "on_each_pair's_order": {"agree": 7, "disagree": 0, "too_close_to_tell": 3}}, "RPBE against r²SCAN+rVV10": {"on_each_member's_sign": {"agree": 5, "disagree": 0}, "on_each_pair's_order": {"agree": 7, "disagree": 0, "too_close_to_tell": 3}, "mean_difference": -0.04, "mean_absolute_difference_as_percent_of_the_mean_size": 4.6, "mean_absolute_difference_in_changes_between_members_as_percent_of_their_mean_size": 21.1}, "rev-vdW-DF2 against r²SCAN+rVV10": {"on_each_member's_sign": {"agree": 5, "disagree": 0}, "on_each_pair's_order": {"agree": 8, "disagree": 0, "too_close_to_tell": 2}, "mean_difference": 0.044, "mean_absolute_difference_as_percent_of_the_mean_size": 5.1, "mean_absolute_difference_in_changes_between_members_as_percent_of_their_mean_size": 7.9}, "HSE06 against r²SCAN+rVV10": {"on_each_member's_sign": {"agree": 5, "disagree": 0}, "on_each_pair's_order": {"agree": 8, "disagree": 0, "too_close_to_tell": 2}, "mean_difference": -0.018, "mean_absolute_difference_as_percent_of_the_mean_size": 2.1, "mean_absolute_difference_in_changes_between_members_as_percent_of_their_mean_size": 13.2}}}, {"quantity": "the rise of the vacuum level over the slab's inside, in eV", "methods_and_checks": [{"for": ["0.8 per nm², or 1/9 for each (1×1) cell of the unreconstructed face", "2.5 per nm², or 1/3 for each (1×1) cell of the unreconstructed face", "5.0 per nm², or 2/3 for each (1×1) cell of the unreconstructed face"], "about": "r²SCAN+rVV10, on the lowest structures that a search on learned potentials and DFT's relaxations found. A mean or a change counts from the starting surface. RPBE, rev-vdW-DF2 and HSE06 are single points on the r²SCAN+rVV10 structures and lattice, and of those only rev-vdW-DF2 has dispersion. The cell keeps the untreated lattice, so a modified layer can be strained. Energies have no zero-point, thermal or spin–orbit terms, and none is a barrier. These values haven't been checked against measurements. The starting surface is a rearranged form, which a search with nothing added found below the surface as it was first made."}, {"for": ["7.5 per nm², or 1 for each (1×1) cell of the unreconstructed face", "10.0 per nm², or 4/3 for each (1×1) cell of the unreconstructed face"], "about": "r²SCAN+rVV10, on the lowest structures that a search on learned potentials and DFT's relaxations found. A mean or a change counts from the starting surface. RPBE, rev-vdW-DF2 and HSE06 are single points on the r²SCAN+rVV10 structures and lattice, and of those only rev-vdW-DF2 has dispersion. The cell keeps the untreated lattice, so a modified layer can be strained. Energies have no zero-point, thermal or spin–orbit terms, and none is a barrier. These values haven't been checked against measurements. The starting surface is a rearranged form, which a search with nothing added found below the surface as it was first made. A rebuilt layer's shift of levels depends on the structure that its search ended in, which all the methods share. In 76 such layers a second search moved it by a mean 22% (0.24 eV) in r²SCAN+rVV10, and by up to 2 eV, with a change of sign. It moved 78 plain overlayers' shifts by a mean 4%, and seven of those by 0.05 to 0.5 eV."}], "members": [{"member": "0.8 per nm², or 1/9 for each (1×1) cell of the unreconstructed face", "r²SCAN+rVV10": 0.04, "RPBE": 0.04, "rev-vdW-DF2": 0.04, "HSE06": 0.04}, {"member": "2.5 per nm², or 1/3 for each (1×1) cell of the unreconstructed face", "r²SCAN+rVV10": -0.09, "RPBE": -0.08, "rev-vdW-DF2": -0.08, "HSE06": -0.09}, {"member": "5.0 per nm², or 2/3 for each (1×1) cell of the unreconstructed face", "r²SCAN+rVV10": 0.58, "RPBE": 0.56, "rev-vdW-DF2": 0.58, "HSE06": 0.6}, {"member": "7.5 per nm², or 1 for each (1×1) cell of the unreconstructed face", "r²SCAN+rVV10": 1.07, "RPBE": 1.03, "rev-vdW-DF2": 1.06, "HSE06": 1.1}, {"member": "10.0 per nm², or 4/3 for each (1×1) cell of the unreconstructed face", "r²SCAN+rVV10": 1.44, "RPBE": 1.38, "rev-vdW-DF2": 1.43, "HSE06": 1.45}], "agreement": {"margin": 0.03, "all methods": {"on_each_member's_sign": {"agree": 5, "disagree": 0}, "on_each_pair's_order": {"agree": 10, "disagree": 0}}, "RPBE against r²SCAN+rVV10": {"on_each_member's_sign": {"agree": 5, "disagree": 0}, "on_each_pair's_order": {"agree": 10, "disagree": 0}, "mean_difference": -0.022, "mean_absolute_difference_as_percent_of_the_mean_size": 4.0, "mean_absolute_difference_in_changes_between_members_as_percent_of_their_mean_size": 4.4}, "rev-vdW-DF2 against r²SCAN+rVV10": {"on_each_member's_sign": {"agree": 5, "disagree": 0}, "on_each_pair's_order": {"agree": 10, "disagree": 0}, "mean_difference": -0.002, "mean_absolute_difference_as_percent_of_the_mean_size": 0.9, "mean_absolute_difference_in_changes_between_members_as_percent_of_their_mean_size": 1.2}, "HSE06 against r²SCAN+rVV10": {"on_each_member's_sign": {"agree": 5, "disagree": 0}, "on_each_pair's_order": {"agree": 10, "disagree": 0}, "mean_difference": 0.012, "mean_absolute_difference_as_percent_of_the_mean_size": 1.9, "mean_absolute_difference_in_changes_between_members_as_percent_of_their_mean_size": 2.0}}}, {"quantity": "the energy to take off LaF₃(g), in eV", "methods_and_checks": ["r²SCAN+rVV10. Each value is one local removal from the lowest structure that a search found, with ligands from within 5 Å. What stays behind was only relaxed, so a value is an upper bound, and can jump by several eV between members with the atom that was within reach and how well its hole heals. All the methods share those structures, so their agreement doesn't make such a jump a trend in etching. None has been checked against a measurement. RPBE, rev-vdW-DF2 and HSE06 are single points on the r²SCAN+rVV10 structures and lattice, and of those only rev-vdW-DF2 has dispersion. The cell keeps the untreated lattice, so a modified layer can be strained. Energies have no zero-point, thermal or spin–orbit terms, and none is a barrier."], "members": [{"member": "2.5 per nm², or 1/3 for each (1×1) cell of the unreconstructed face", "note": "Bonds cut: 7 La–O and 8 La–F. It had 1 of its 3 ligands, and took 2 from other atoms.", "r²SCAN+rVV10": 6.45, "RPBE": 3.54, "rev-vdW-DF2": 5.65, "HSE06": 5.18}, {"member": "5.0 per nm², or 2/3 for each (1×1) cell of the unreconstructed face", "note": "Bonds cut: 4 La–O and 6 La–F. It had 2 of its 3 ligands, and took 1 from other atoms.", "r²SCAN+rVV10": 6.82, "RPBE": 3.67, "rev-vdW-DF2": 6.0, "HSE06": 5.4}, {"member": "7.5 per nm², or 1 for each (1×1) cell of the unreconstructed face", "note": "Bonds cut: 4 La–O and 7 La–F. It had 3 of its 3 ligands already.", "r²SCAN+rVV10": 7.02, "RPBE": 4.02, "rev-vdW-DF2": 6.22, "HSE06": 5.74}, {"member": "10.0 per nm², or 4/3 for each (1×1) cell of the unreconstructed face", "note": "Bonds cut: 3 La–O and 7 La–F. It had 3 of its 3 ligands already.", "r²SCAN+rVV10": 6.37, "RPBE": 3.15, "rev-vdW-DF2": 5.53, "HSE06": 4.93}], "agreement": {"margin": 0.03, "all methods": {"on_each_member's_sign": {"agree": 4, "disagree": 0}, "on_each_pair's_order": {"agree": 6, "disagree": 0}}, "RPBE against r²SCAN+rVV10": {"on_each_member's_sign": {"agree": 4, "disagree": 0}, "on_each_pair's_order": {"agree": 6, "disagree": 0}, "mean_difference": -3.07, "mean_absolute_difference_as_percent_of_the_mean_size": 46.1, "mean_absolute_difference_in_changes_between_members_as_percent_of_their_mean_size": 46.6}, "rev-vdW-DF2 against r²SCAN+rVV10": {"on_each_member's_sign": {"agree": 4, "disagree": 0}, "on_each_pair's_order": {"agree": 6, "disagree": 0}, "mean_difference": -0.815, "mean_absolute_difference_as_percent_of_the_mean_size": 12.2, "mean_absolute_difference_in_changes_between_members_as_percent_of_their_mean_size": 6.0}, "HSE06 against r²SCAN+rVV10": {"on_each_member's_sign": {"agree": 4, "disagree": 0}, "on_each_pair's_order": {"agree": 6, "disagree": 0}, "mean_difference": -1.35, "mean_absolute_difference_as_percent_of_the_mean_size": 20.3, "mean_absolute_difference_in_changes_between_members_as_percent_of_their_mean_size": 28.0}}}]}